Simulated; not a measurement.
{"material": "C2/c SnNb₂O₆(100) on Pbca HfO₂(011)", "family": "junctions of semiconductors and insulators", "design": {"substrate": "HfO2 Pbca", "film": "SnNb2O6", "fit": 1}, "method": "One abrupt interface between two stoichiometric slabs in vacuum, at 0 K, with the film strained to the substrate. Indices are on the axes of each space group's standard setting. Each crystal was relaxed beforehand in r²SCAN+rVV10 in VASP. The learned potential PET-MAD ranked its faces and endings, and with D3 chose the arrangement, and but for magnetic metals and some other magnets set the film's thinning and inner displacements and each slab's far face, which DFT holds as they are. r²SCAN+rVV10 in our DFT code (PAW, 480 eV, dipole correction) relaxed up to 6 Å on each side of the interface, and the same atoms of each slab alone, for up to three pairs of endings. The values are those of the pair with the highest work of separation less the cost of its two cuts, which is the potential's less what the bare slabs gain in DFT. Band edges are those of the unstrained bulk crystals in HSE06, plus any spin–orbit shift from r²SCAN in VASP, lined up by the atoms' potentials in each slab's middle, and followed to the interface along any field there.", "check_against_measurements": {"summary": "The valence offsets were compared with published measurements on 103 pairs, whatever face was measured, and the conduction offsets on 40, many of them derived from measured gaps. They were 0.91 and 0.93 eV off (root mean square). Half of the valence offsets were within 0.38 eV, but 19 missed by over 1 eV, and the worst by 3.9 eV. Sorted afterwards, those with a face that is said to be made neutral by a partly filled plane, or with a warning of a field, did no better than predicting no change, and those with a gap of over 6 eV were about 1.2 eV off. The work and the dipole are unchecked. About a fifth of the library was added after this comparison: most of its magnets, ordered alloys and semimetals, every crystal of over 24 atoms, and those with Pr, Nd or a noble gas.", "properties": {"valence offset": {"bar": "missed, with a mean error in a change of 0.92 eV, against a bar of 0.35 and 1.76 for predicting no change", "least_change_taken_as_resolved": "0.95 eV"}, "conduction offset": {"bar": "missed, with a mean error in a change of 0.70 eV, against a bar of 0.35 and 1.42 for predicting no change", "least_change_taken_as_resolved": "0.95 eV"}}}, "known_limit": "Our DFT code often warns that a k-mesh, which is shifted off Γ, lacks the crystal's symmetry. For 107 bulk crystals with that warning, the HSE06 gaps were within 0.1 eV of VASP's. Its effect on the slabs is untested.", "warnings": ["Nothing tests how far the two crystals would react in time, or whether this interface could be grown. Other faces, endings or oxygen contents can give very different values."], "caution": "Some of these results are doubtful; see the notes after them.", "substrate": {"formula": "HfO2", "space_group": "Pbca", "lattice_lengths_A": [5.037, 9.968, 5.214], "face": "(011)", "cells_in_the_ending": 1, "outer_planes_before_relaxing": "HfO, HfO₂ at 0.4 Å, O₃ at 0.8 Å, HfO at 1.2 Å", "on_the_relaxed_bare_face": "each element's outermost atom lies at a depth of 0.0 Å for O and 0.7 Å for Hf", "hse06_gap_eV": 6.01, "r2scan_rvv10_gap_without_spin_orbit_coupling_eV": 4.88, "spin_orbit_coupling_included": true, "bare_ionisation_energy_eV": 7.67, "bare_electron_affinity_eV": 1.66}, "film": {"formula": "SnNb2O6", "space_group": "C2/c", "lattice_lengths_A": [17.081, 4.876, 5.55], "face": "(100)", "cells_in_the_ending": 1, "outer_planes_before_relaxing": "Sn, O₂ at 1.2 Å, O₂ at 2.4 Å, Nb₂ at 2.9 Å (the cut goes through a plane of Sn₂, and leaves it partly filled, with Sn)", "on_the_relaxed_bare_face": "each element's outermost atom lies at a depth of 0.0 Å for Sn, 0.7 Å for O and 2.3 Å for Nb", "note": "The lattice lengths are the unstrained crystal's, and the bare levels the strained film's.", "hse06_gap_eV": 2.48, "r2scan_rvv10_gap_without_spin_orbit_coupling_eV": 1.91, "spin_orbit_coupling_included": true, "bare_ionisation_energy_eV": 5.67, "bare_electron_affinity_eV": 3.19}, "fit": "2 cells of SnNb₂O₆(100) on 1 of HfO₂(011), with [010] along [100], in 56.7 Å² and 204 atoms; the film is strained by +3.3% and +1.3% in the plane and −1.9% along its normal", "values": {"valence_offset_eV": 2.11, "conduction_offset_eV": -1.41, "work_of_separation_J_per_m2": 0.99, "shortest_distance_across_A": 2.13, "interface_dipole_eV": 0.12, "alignment": "straddling (type I), with the lower conduction edge in SnNb₂O₆ and the higher valence edge in SnNb₂O₆"}, "standard_errors": {}, "definitions": {"valence_offset_eV": "The film's valence edge less the substrate's.", "conduction_offset_eV": "The film's conduction edge less the substrate's.", "work_of_separation_J_per_m2": "The energy to part the interface into two relaxed slabs, with the film still strained.", "shortest_distance_across_A": "The shortest distance between an atom of the substrate and one of the film.", "interface_dipole_eV": "How far joining raises the film's levels against the substrate's, from where a common vacuum level puts them."}, "search": ["the learned potential PET-MAD, with D3's dispersion, relaxed 32 placings, and has a work of separation of 1.04 J/m² for this one", "HfO₂ ends, before relaxing and in one cell of its face, in HfO, HfO₂ at 0.4 Å, O₃ at 0.8 Å, HfO at 1.2 Å", "SnNb₂O₆ ends, before relaxing and in one cell of its face, in Sn, O₂ at 1.2 Å, O₂ at 2.4 Å, Nb₂ at 2.9 Å (the cut goes through a plane of Sn₂, and leaves it partly filled, with Sn)"], "other_endings": [], "bonding": "shortest distance across 2.13 Å (Sn–O, the film's atom first); contacts within 1.17 times their covalent radii and 0.7 Å of both atoms' shortest: Sn–O 5.3 per nm² at 2.13–2.23 Å, O–Hf 3.5 per nm² at 2.14–2.20 Å", "structure": {"cell_A": [[5.037, 0.0, 0.0], [0.0, 11.249, 0.0], [0.0, 0.0, 57.6]], "symbols": "Hf O Hf O O O O O O Hf O Hf Hf O Hf O O O O O O Hf O Hf Hf O Hf O O O O O O Hf O Hf Hf O Hf O O O O O O Hf O Hf Hf O Hf O O O O O O Hf O Hf Hf O Hf O O O O O O Hf O Hf Hf O Hf O O O O O O Hf O Hf Hf O Hf O O O O O O Hf O Hf Sn O O O O Nb Nb O O O O Nb Nb O O O O Sn Sn O O O O Nb Nb O O O O Nb Nb O O O O Sn Sn O O O O Nb Nb O O O O Nb Nb O O O O Sn Sn O O O O Nb Nb O O O O Nb Nb O O O O Sn Sn O O O O Nb Nb O O O O Nb Nb O O O O Sn Sn O O O O Nb Nb O O O O Nb Nb O O O O Sn", "substrate_atoms": 96, "positions_from_the_learned_potential_A": [[4.28, 10.66, 7.96], [0.53, 0.67, 7.17], [1.38, 4.96, 7.87], [2.39, 6.56, 7.31], [2.56, 3.29, 7.95], [0.1, 3.3, 8.07], [2.68, 9.3, 8.24], [0.12, 8.84, 8.1], [4.64, 5.66, 8.51], [3.68, 7.47, 8.55], [3.07, 0.69, 8.88], [1.3, 1.78, 8.65], [3.85, 3.84, 9.54], [2.06, 5.07, 9.7], [1.35, 9.25, 9.85], [0.37, 11.08, 9.65], [0.03, 7.66, 10.31], [2.56, 7.58, 10.33], [0.06, 2.3, 10.41], [2.56, 2.43, 10.59], [3.1, 10.03, 10.84], [3.75, 0.72, 10.9], [4.47, 5.0, 11.18], [1.21, 6.14, 11.24], [3.83, 8.39, 11.93], [0.64, 9.46, 11.92], [1.23, 2.57, 12.25], [1.88, 4.49, 12.36], [2.51, 0.84, 12.56], [5.02, 0.79, 12.67], [2.51, 6.88, 12.78], [5.02, 6.82, 12.89], [4.37, 3.17, 13.11], [3.75, 5.11, 13.18], [3.18, 9.52, 13.49], [1.29, 10.56, 13.51], [3.75, 1.52, 14.25], [1.86, 2.56, 14.27], [1.29, 6.97, 14.57], [0.66, 8.91, 14.65], [0.01, 5.26, 14.87], [2.53, 5.2, 14.98], [0.01, 0.05, 15.09], [2.53, 11.24, 15.2], [3.18, 7.59, 15.42], [3.81, 9.52, 15.49], [4.37, 2.69, 15.8], [1.23, 3.73, 15.82], [3.81, 5.94, 16.56], [0.66, 6.98, 16.58], [1.23, 0.14, 16.88], [1.86, 2.08, 16.96], [2.51, 9.67, 17.18], [5.02, 9.62, 17.29], [2.51, 4.47, 17.4], [5.02, 4.41, 17.51], [4.37, 0.75, 17.73], [3.75, 2.69, 17.8], [3.18, 7.11, 18.1], [1.29, 8.15, 18.13], [3.75, 10.35, 18.87], [1.86, 0.14, 18.89], [1.29, 4.56, 19.19], [0.66, 6.49, 19.27], [0.01, 2.84, 19.49], [2.53, 2.78, 19.6], [0.01, 8.88, 19.71], [2.53, 8.82, 19.83], [3.15, 5.19, 20.06], [3.81, 7.12, 20.14], [4.38, 0.24, 20.44], [1.21, 1.29, 20.42], [3.8, 3.54, 21.17], [0.62, 4.58, 21.22], [1.24, 8.97, 21.52], [1.88, 10.91, 21.61], [2.52, 7.3, 21.88], [0.0, 7.27, 21.87], [2.49, 2.04, 22.01], [4.99, 1.99, 22.09], [4.43, 9.62, 22.42], [3.77, 0.27, 22.5], [3.09, 4.66, 22.71], [1.27, 5.77, 22.74], [3.79, 8.01, 23.61], [1.92, 9.03, 23.64], [1.32, 2.12, 23.68], [0.52, 3.99, 23.93], [0.12, 0.48, 24.16], [2.56, 0.43, 24.26], [4.95, 6.43, 24.16], [2.45, 6.34, 24.51], [2.89, 2.96, 24.71], [3.78, 4.74, 24.7], [4.56, 9.11, 25.09], [1.19, 10.18, 25.07], [1.02, 7.65, 50.43], [0.13, 0.26, 49.7], [4.36, 8.57, 49.6], [1.94, 9.69, 48.55], [2.17, 1.39, 48.61], [0.8, 11.04, 48.07], [3.45, 8.31, 48.05], [4.85, 7.27, 47.19], [4.31, 10.09, 47.24], [1.84, 0.09, 46.22], [2.36, 8.51, 46.15], [0.86, 7.56, 45.36], [3.32, 10.38, 45.36], [4.8, 8.95, 44.89], [4.41, 0.52, 44.89], [1.66, 7.09, 43.72], [2.52, 9.9, 43.72], [3.22, 7.97, 42.51], [0.96, 10.78, 42.51], [2.52, 0.41, 41.29], [1.66, 8.85, 41.29], [4.41, 9.81, 40.12], [4.8, 6.99, 40.12], [3.32, 11.2, 39.65], [0.86, 8.38, 39.65], [2.39, 7.47, 38.84], [1.78, 10.28, 38.84], [4.3, 0.2, 37.79], [4.91, 8.63, 37.8], [3.38, 7.72, 36.99], [0.8, 10.53, 36.99], [2.28, 9.11, 36.51], [1.89, 0.67, 36.52], [4.18, 7.24, 35.35], [5.04, 10.06, 35.35], [0.7, 8.13, 34.13], [3.48, 10.94, 34.13], [0.0, 0.56, 32.92], [4.17, 9.01, 32.92], [1.89, 9.96, 31.75], [2.29, 7.14, 31.75], [0.75, 0.08, 31.26], [3.38, 8.57, 31.29], [4.92, 7.65, 30.51], [4.27, 10.4, 30.5], [1.72, 0.33, 29.41], [2.37, 8.82, 29.41], [0.79, 7.95, 28.62], [3.19, 10.57, 28.53], [4.74, 9.32, 28.14], [4.29, 0.76, 28.29], [1.57, 7.63, 26.96], [2.35, 10.45, 26.82], [3.53, 1.4, 26.02], [1.02, 2.02, 50.43], [0.13, 5.88, 49.7], [4.36, 2.94, 49.6], [1.94, 4.06, 48.55], [2.17, 7.02, 48.61], [0.8, 5.42, 48.07], [3.45, 2.69, 48.05], [4.85, 1.65, 47.19], [4.31, 4.47, 47.24], [1.84, 5.71, 46.22], [2.36, 2.89, 46.15], [0.86, 1.94, 45.36], [3.32, 4.75, 45.36], [4.8, 3.33, 44.89], [4.41, 6.14, 44.89], [1.66, 1.46, 43.72], [2.52, 4.28, 43.72], [3.22, 2.35, 42.51], [0.96, 5.16, 42.51], [2.52, 6.04, 41.29], [1.66, 3.23, 41.29], [4.41, 4.18, 40.12], [4.8, 1.37, 40.12], [3.32, 5.57, 39.65], [0.86, 2.76, 39.65], [2.39, 1.84, 38.84], [1.78, 4.65, 38.84], [4.3, 5.82, 37.79], [4.91, 3.01, 37.8], [3.38, 2.09, 36.99], [0.8, 4.91, 36.99], [2.28, 3.48, 36.51], [1.89, 6.29, 36.52], [4.18, 1.62, 35.35], [5.04, 4.43, 35.35], [0.7, 2.5, 34.13], [3.48, 5.31, 34.13], [0.0, 6.19, 32.92], [4.17, 3.38, 32.92], [1.89, 4.33, 31.75], [2.29, 1.52, 31.75], [0.84, 5.75, 31.29], [3.38, 2.89, 31.27], [4.91, 1.98, 30.5], [4.34, 4.83, 30.45], [1.85, 5.94, 29.33], [2.42, 3.17, 29.37], [0.91, 2.18, 28.59], [3.41, 5.03, 28.63], [4.83, 3.58, 28.18], [4.48, 6.48, 28.27], [1.58, 1.82, 26.91], [3.0, 4.87, 26.72], [1.12, 5.81, 26.18]], "relaxed_positions_A": [[4.28, 10.66, 7.96], [0.53, 0.67, 7.17], [1.38, 4.96, 7.87], [2.39, 6.56, 7.31], [2.56, 3.29, 7.95], [0.1, 3.3, 8.07], [2.68, 9.3, 8.24], [0.12, 8.84, 8.1], [4.64, 5.66, 8.51], [3.68, 7.47, 8.55], [3.07, 0.69, 8.88], [1.3, 1.78, 8.65], [3.85, 3.84, 9.54], [2.06, 5.07, 9.7], [1.35, 9.25, 9.85], [0.37, 11.08, 9.65], [0.03, 7.66, 10.31], [2.56, 7.58, 10.33], [0.06, 2.3, 10.41], [2.56, 2.43, 10.59], [3.1, 10.03, 10.84], [3.75, 0.72, 10.9], [4.47, 5.0, 11.18], [1.21, 6.14, 11.24], [3.83, 8.39, 11.93], [0.64, 9.46, 11.92], [1.23, 2.57, 12.25], [1.88, 4.49, 12.36], [2.51, 0.84, 12.56], [5.02, 0.79, 12.67], [2.51, 6.88, 12.78], [5.02, 6.82, 12.89], [4.37, 3.17, 13.11], [3.75, 5.11, 13.18], [3.18, 9.52, 13.49], [1.29, 10.56, 13.51], [3.75, 1.52, 14.25], [1.86, 2.56, 14.27], [1.29, 6.97, 14.57], [0.66, 8.91, 14.65], [0.01, 5.26, 14.87], [2.53, 5.2, 14.98], [0.01, 0.05, 15.09], [2.53, 11.24, 15.2], [3.18, 7.59, 15.42], [3.81, 9.52, 15.49], [4.37, 2.69, 15.8], [1.23, 3.73, 15.82], [3.81, 5.94, 16.56], [0.66, 6.98, 16.58], [1.23, 0.14, 16.88], [1.86, 2.08, 16.96], [2.51, 9.67, 17.18], [5.02, 9.62, 17.29], [2.51, 4.47, 17.4], [5.02, 4.41, 17.51], [4.37, 0.75, 17.73], [3.75, 2.69, 17.8], [3.18, 7.11, 18.1], [1.29, 8.15, 18.13], [3.75, 10.35, 18.87], [1.86, 0.14, 18.89], [1.29, 4.56, 19.19], [0.66, 6.49, 19.27], [0.01, 2.84, 19.49], [2.53, 2.78, 19.6], [0.01, 8.88, 19.71], [2.53, 8.82, 19.83], [3.16, 5.19, 20.04], [3.81, 7.12, 20.14], [4.37, 0.25, 20.43], [1.21, 1.29, 20.42], [3.79, 3.54, 21.18], [0.63, 4.57, 21.21], [1.24, 8.97, 21.52], [1.86, 10.91, 21.61], [2.51, 7.29, 21.87], [0.0, 7.25, 21.87], [2.48, 2.04, 22.01], [4.98, 1.98, 22.1], [4.4, 9.6, 22.38], [3.76, 0.26, 22.5], [3.1, 4.67, 22.71], [1.27, 5.76, 22.74], [3.79, 8.01, 23.61], [1.91, 9.01, 23.64], [1.3, 2.11, 23.68], [0.51, 3.98, 23.92], [0.13, 0.44, 24.11], [2.56, 0.42, 24.26], [4.93, 6.42, 24.15], [2.42, 6.31, 24.52], [2.88, 2.95, 24.69], [3.77, 4.74, 24.71], [4.56, 9.11, 25.07], [1.19, 10.16, 25.08], [1.03, 7.66, 50.44], [0.14, 0.27, 49.71], [4.37, 8.58, 49.6], [1.95, 9.7, 48.55], [2.18, 1.4, 48.62], [0.81, 11.05, 48.08], [3.45, 8.33, 48.05], [4.86, 7.28, 47.19], [4.32, 10.1, 47.24], [1.85, 0.1, 46.22], [2.37, 8.52, 46.16], [0.87, 7.58, 45.36], [3.33, 10.39, 45.36], [4.81, 8.97, 44.89], [4.42, 0.53, 44.89], [1.67, 7.1, 43.72], [2.53, 9.91, 43.72], [3.22, 7.99, 42.51], [0.97, 10.79, 42.51], [2.53, 0.42, 41.29], [1.66, 8.86, 41.29], [4.42, 9.82, 40.12], [4.81, 7.0, 40.12], [3.33, 11.21, 39.66], [0.87, 8.39, 39.66], [2.4, 7.48, 38.85], [1.79, 10.29, 38.84], [4.31, 0.21, 37.8], [4.92, 8.64, 37.8], [3.38, 7.73, 36.99], [0.81, 10.54, 36.99], [2.29, 9.12, 36.52], [1.9, 0.68, 36.52], [4.18, 7.25, 35.35], [5.04, 10.07, 35.35], [0.71, 8.14, 34.14], [3.48, 10.95, 34.14], [0.01, 0.57, 32.92], [4.18, 9.02, 32.92], [1.9, 9.97, 31.75], [2.29, 7.15, 31.75], [0.76, 0.1, 31.27], [3.38, 8.59, 31.3], [4.92, 7.65, 30.5], [4.29, 10.41, 30.5], [1.74, 0.34, 29.42], [2.38, 8.83, 29.42], [0.8, 7.95, 28.63], [3.21, 10.58, 28.55], [4.75, 9.32, 28.13], [4.32, 0.76, 28.28], [1.58, 7.6, 26.97], [2.37, 10.45, 26.84], [3.54, 1.41, 26.01], [1.03, 2.04, 50.44], [0.14, 5.9, 49.71], [4.37, 2.95, 49.6], [1.95, 4.08, 48.55], [2.18, 7.03, 48.62], [0.81, 5.43, 48.08], [3.45, 2.7, 48.05], [4.86, 1.66, 47.19], [4.32, 4.48, 47.24], [1.85, 5.72, 46.22], [2.37, 2.9, 46.16], [0.87, 1.95, 45.36], [3.33, 4.76, 45.36], [4.81, 3.34, 44.89], [4.42, 6.15, 44.89], [1.67, 1.48, 43.72], [2.53, 4.29, 43.72], [3.22, 2.36, 42.51], [0.97, 5.17, 42.51], [2.53, 6.05, 41.29], [1.66, 3.24, 41.29], [4.42, 4.19, 40.12], [4.81, 1.38, 40.12], [3.33, 5.58, 39.66], [0.87, 2.77, 39.66], [2.4, 1.85, 38.85], [1.79, 4.66, 38.84], [4.31, 5.84, 37.8], [4.92, 3.02, 37.8], [3.38, 2.1, 36.99], [0.81, 4.92, 36.99], [2.29, 3.49, 36.52], [1.9, 6.3, 36.52], [4.18, 1.63, 35.35], [5.04, 4.44, 35.35], [0.71, 2.51, 34.14], [3.48, 5.32, 34.14], [0.01, 6.2, 32.92], [4.18, 3.39, 32.92], [1.9, 4.34, 31.75], [2.29, 1.53, 31.75], [0.85, 5.76, 31.29], [3.39, 2.91, 31.28], [4.92, 1.98, 30.51], [4.35, 4.82, 30.46], [1.86, 5.94, 29.34], [2.43, 3.17, 29.38], [0.91, 2.18, 28.59], [3.42, 5.03, 28.64], [4.84, 3.59, 28.18], [4.49, 6.47, 28.25], [1.61, 1.83, 26.93], [2.95, 4.85, 26.75], [1.09, 5.8, 26.19]], "largest_force_eV_per_A": 0.012}, "notes_on_the_results": {"warnings": ["SnNb₂O₆'s bare levels, and so the dipole, are those of its partly filled plane, and may be far from a real surface's. So may the line-up, where the crystals hardly bond.", "The joined cell has rearranged, moving an atom of Sn in SnNb₂O₆ by 2.9 Å, and another search could end elsewhere."]}, "run_times": ["structure search with the learned potential PET-MAD and D3 (204 atoms): 605 s on 16 vCPUs (AMD EPYC).", "r²SCAN+rVV10 potentials and edges of a bulk crystal in our DFT code, 2 runs (18 to 24 atoms): 12 to 25 s each on 16 vCPUs (Intel Xeon).", "HSE06 band edges of a bulk crystal in our DFT code, 2 runs (18 to 24 atoms): 12 to 25 s each on 60 vCPUs (AMD EPYC).", "r²SCAN+rVV10 relaxation of a slab in our DFT code, 3 runs (96 to 204 atoms): 90 to 1,248 s each on 16 vCPUs (AMD EPYC, Intel Xeon).", "r²SCAN+rVV10 single point of a slab in our DFT code, 3 runs (96 to 204 atoms): 46 to 354 s each on 16 vCPUs (AMD EPYC, Intel Xeon)."]}